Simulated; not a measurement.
{"series": "Ti at the Σ5 (210)[001] symmetric tilt boundary of bcc metals", "what_changes": "the host", "about": "These values are gathered from the members' own records, and the series may have further members that aren't given here. A pair of members is compared in the methods that have both. The methods disagree on it if two put it in opposite orders, each by more than any stated margin, and it's otherwise too close to tell if one is within that margin. Signs are counted likewise. A percentage is null where the mean size is within the margin. Agreement between methods doesn't show that they're right.", "quantities": [{"quantity": "segregation energy, in eV: the guest's lowest form at the boundary less its lowest in the bulk, so negative where it's bound", "methods_and_checks": ["r²SCAN relaxations, from a learned potential's search, with the other methods as single points on those structures, scaled to their own lattices. They're at 0 K, with one guest in a small periodic cell. In our tests on 14 cases in metals, twice the area moved the lowest segregation energy by 0.04 eV on average (6% of the mean size, and at most 0.20 eV), and the change in the work of separation by 0.05 eV on average (5% of the mean size, and at most 0.39 eV). Harder searches on other potentials found a form over 0.05 eV lower, in the bulk or at the boundary, in none of 40 random cases, and on the faces in 1 of 40. This sort missed its lab check, of segregation energies in metals. Differences between guests' enthalpies in one metal were off by 0.43 eV, or 139% of their measured size. The median of three of our higher-energy boundaries stood for a polycrystal. Ours is the lowest site's energy at 0 K, while a measurement is made hot, and averages over many sites."], "members": [{"member": "Mo", "r²SCAN": 0.04, "PBEsol": 0.06, "RPBE": 0.05}, {"member": "W", "r²SCAN": -0.09, "PBEsol": 0.01, "RPBE": -0.06}], "agreement": {"margin": 0.05, "all methods": {"on_each_member's_sign": {"agree": 0, "disagree": 0, "too_close_to_tell": 2}, "on_each_pair's_order": {"agree": 0, "disagree": 0, "too_close_to_tell": 1}}, "PBEsol against r²SCAN": {"on_each_member's_sign": {"agree": 0, "disagree": 0, "too_close_to_tell": 2}, "on_each_pair's_order": {"agree": 0, "disagree": 0, "too_close_to_tell": 1}, "mean_difference": 0.06, "mean_absolute_difference_as_percent_of_the_mean_size": 92.3, "mean_absolute_difference_in_changes_between_members_as_percent_of_their_mean_size": 61.5}, "RPBE against r²SCAN": {"on_each_member's_sign": {"agree": 1, "disagree": 0, "too_close_to_tell": 1}, "on_each_pair's_order": {"agree": 1, "disagree": 0}, "mean_difference": 0.02, "mean_absolute_difference_as_percent_of_the_mean_size": 30.8, "mean_absolute_difference_in_changes_between_members_as_percent_of_their_mean_size": 15.4}}}, {"quantity": "change in the ideal work of separation, in eV for each guest, when the boundary is parted into two free faces, with the guest in its lowest form on or just under either face", "methods_and_checks": ["r²SCAN relaxations, from a learned potential's search, with the other methods as single points on those structures, scaled to their own lattices. They're at 0 K, with one guest in a small periodic cell. In our tests on 14 cases in metals, twice the area moved the lowest segregation energy by 0.04 eV on average (6% of the mean size, and at most 0.20 eV), and the change in the work of separation by 0.05 eV on average (5% of the mean size, and at most 0.39 eV). Harder searches on other potentials found a form over 0.05 eV lower, in the bulk or at the boundary, in none of 40 random cases, and on the faces in 1 of 40. This sort passed its lab check, of the sign of a guest's effect on cohesion in metals. Most of those measurements are loose, and the size of the change is unchecked."], "members": [{"member": "Mo", "r²SCAN": -0.28, "PBEsol": -0.35, "RPBE": -0.26}, {"member": "W", "r²SCAN": -0.69, "PBEsol": -0.72, "RPBE": -0.63}], "agreement": {"margin": 0.05, "all methods": {"on_each_member's_sign": {"agree": 2, "disagree": 0}, "on_each_pair's_order": {"agree": 1, "disagree": 0}}, "PBEsol against r²SCAN": {"on_each_member's_sign": {"agree": 2, "disagree": 0}, "on_each_pair's_order": {"agree": 1, "disagree": 0}, "mean_difference": -0.05, "mean_absolute_difference_as_percent_of_the_mean_size": 10.3, "mean_absolute_difference_in_changes_between_members_as_percent_of_their_mean_size": 9.8}, "RPBE against r²SCAN": {"on_each_member's_sign": {"agree": 2, "disagree": 0}, "on_each_pair's_order": {"agree": 1, "disagree": 0}, "mean_difference": 0.04, "mean_absolute_difference_as_percent_of_the_mean_size": 8.2, "mean_absolute_difference_in_changes_between_members_as_percent_of_their_mean_size": 9.8}}}]}